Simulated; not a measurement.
{"property": "how strain changes a point defect's energies", "host": "crystalline InGaZnO4 with Ga and Zn ordered", "formula": "InGaZnO4", "defect": "Li on a site of Zn paired with N on a site of O", "symbol": "Li_Zn–N_O", "method": "Plane-wave PAW DFT, in a supercell of 168 sites with one k-point away from Γ, Gaussian smearing of 0.01 eV and no symmetry, at 0 K and without vibrations, dispersion or spin–orbit coupling. Each charge starts from its own lowest site, structure and spin, which a search of many sites, rebonded shapes and random moves had found in r²SCAN and HSE06, without strain and with an older build. HSE06 relaxed the atoms to 0.005 eV/Å without strain, and to 0.01 at each strain of the series. DD-r²SCAN and r²SCAN each moved the atoms again, without strain. Each method has its own lattice and elastic constants, and its cutoff's middle is 510 eV in HSE06, 570 eV in DD-r²SCAN and 570 eV in r²SCAN. DD-r²SCAN is a dielectric-dependent global hybrid on r²SCAN, whose 24.7% of exact exchange is the inverse of r²SCAN's optical permittivity. Each relaxed cell was searched for lower electronic states, with an open shell's net spin held. A strained one starts from the unstrained structure and magnetic order, so another form may come lower under strain. Dipoles come from the stress less the perfect supercell's, averaged over the defect's own symmetry. Charged formation energies have Kumagai and Oba's correction, with r²SCAN's static permittivity and its slope in the strain. Their dipoles take the band edge's own slope, in place of the program's estimated offset.", "known_error": "Against measurements, and as a share of their mean size, HSE06 missed the volumes of 12 dopants in Si, Ge, GaAs and diamond by 20% on average, the pressure shifts of 16 levels in Si, Ge, GaAs and InP by 19%, and the traceless dipoles of 6 defects in Si and diamond by 26%, with every clear sign right. Most of those levels' shifts are largely the band's own. No other host was checked, and so no oxide or nitride.", "definitions": "Strain and stress are positive in tension. The conventional cell's a lies along x and its b in the plane of x and y, and tensors are listed as xx, yy, zz, yz, xz and xy. The elastic dipole is minus the formation energy's slope in the strain, with the atoms' chemical potentials fixed. The relaxation volume is that energy's slope in the pressure, where 1 Å³ is 6.24 meV/GPa. It's the crystal's change of volume at a fixed number of sites. An atom's listed neighbours are only its nearest, and may leave out bonds that are over about a tenth longer. A charged defect's values depend on where its electrons go, and have the Fermi level tied to the valence band's top unless they name the conduction band. Where a strain splits either edge, dipoles and slopes take its mean, while the series takes the highest valence state and the lowest conduction one. Under biaxial strain the crystal is a film on the named plane with a free face, and under uniaxial stress a bar along the named direction with free sides, both by linear elasticity. The values hold only for the printed form and its copies under the host's symmetry. Any form on an unlike site or along an unlike bond wasn't strained, though it can lie close in energy and have slopes of the other sign.", "notes": ["At the charge -2: In the search this pair lay above its separated parts at every Fermi level, so it isn't bound, and would last only while they can't move.", "By the search it can also take the charge +4 and +6, at which it wasn't strained.", "All the methods share a supercell and k-point that needn't have the host's symmetry. Where an unpaired electron has nearly equal orbitals to choose from, that can pick one or turn the dipole.", "In HSE06 a first series tipped the charge +3 into a form that is 0.02 eV lower even without strain, and all its values are for that form."], "host_crystal": {"space_group": "P2/m", "a_b_c_Å": {"HSE06": [5.751, 3.292, 8.862], "DD-r²SCAN": [5.718, 3.272, 8.774], "r²SCAN": [5.758, 3.296, 8.828]}, "β_in_HSE06_degrees": 103.1, "volume_per_atom_Å3": {"HSE06": 11.67, "DD-r²SCAN": 11.42, "r²SCAN": 11.65}, "bulk_modulus_GPa": {"HSE06": 171, "DD-r²SCAN": 189, "r²SCAN": 176}, "elastic_constants_in_HSE06_GPa": {"C11": 278, "C12": 146, "C13": 133, "C15": 8, "C22": 283, "C23": 132, "C25": -10, "C33": 206, "C35": 2, "C44": 73, "C46": -11, "C55": 71, "C66": 66}, "band_gap_eV": {"HSE06": 3.03, "DD-r²SCAN": 4.2, "r²SCAN": 1.79}, "gap_under_pressure_meV_per_GPa": {"HSE06": 23.1, "DD-r²SCAN": 23.0, "r²SCAN": 19.7}, "dipole_to_add_per_unit_charge_for_the_conduction_band_in_HSE06_eV": [6.1, 8.3, 1.0, 0.0, 0.0, 0.0]}, "states": [{"charge": 3, "net_spin_μB": 1, "structure_in_HSE06": {"point_group_within_0.04_Å": "1", "in_words": "One Li has 2 O at 1.72 to 1.78 Å, 1 N at 1.87 Å and 1 O at 1.95 Å, and lies 0.76 Å from a site of Zn, which in the perfect crystal has 5 neighbours at a mean 2.06 Å. One N lies between the sites, with 2 O at 1.31 to 1.39 Å and 1 Li at 1.87 Å. A site of O, which in the perfect crystal has 4 neighbours at a mean 2.00 Å, is empty, with 1 Zn at 2.14 Å, 1 Ga at 2.16 Å, 1 Li at 2.28 Å and 1 Ga at 2.37 Å from its middle. The host's other largest moves are O by 0.46 Å, O by 0.43 Å and O by 0.34 Å. The largest moments, in μB, are 0.56 on N, 0.21 on O and 0.12 on O.", "nearest_atoms_Å": ["Li 0.12 -1.09 0.51", "N 0.75 0.14 -0.75", "O 0.44 -0.46 -1.88", "O 1.85 -0.47 -0.15", "O -0.93 -2.44 0.31", "O 0.02 -0.69 2.24", "Zn 0.28 2.71 -0.18", "Ga -3.01 0.94 -0.08", "O -2.51 0.93 1.83", "Ga -0.82 0.93 2.62"]}, "Bader_charges_and_volumes_in_HSE06": "Li +0.88 e and 2.8 Å³; N +0.16 e and 10.7 Å³; the perfect host's Ga +1.99 e and 8.0 Å³; the perfect host's In +1.98 e and 11.6 Å³; the perfect host's O -1.33 e and 13.1 Å³; the perfect host's Zn +1.35 e and 9.8 Å³", "elastic_dipole_eV": {"HSE06": [15.2, 9.4, 17.4, -2.4, -4.0, 3.4], "DD-r²SCAN": [15.2, 9.0, 18.1, -2.2, -4.7, 3.5], "r²SCAN": [15.5, 9.6, 19.6, -1.8, -5.1, 3.2]}, "relaxation_volume_Å3": {"HSE06": 14.1, "DD-r²SCAN": 12.8, "r²SCAN": 14.5}, "relaxation_volume_with_the_Fermi_level_at_the_conduction_band_Å3": {"HSE06": 25.2, "DD-r²SCAN": 23.9, "r²SCAN": 24.0}, "slopes_of_the_formation_energy": {"meV_per_%_of_biaxial_strain": {"(0 0 1)": {"HSE06": -20, "DD-r²SCAN": -16, "r²SCAN": -5}}, "meV_per_%_of_strain_under_uniaxial_stress": {"[1 0 0]": {"HSE06": -51, "DD-r²SCAN": -54, "r²SCAN": -49}}}}, {"charge": -1, "net_spin_μB": 1, "structure_in_HSE06": {"point_group_within_0.04_Å": "m", "in_words": "One Li has 4 O at 1.90 to 2.03 Å, and lies on a site of Zn, which in the perfect crystal has 5 neighbours at a mean 2.06 Å. One N has 2 Ga at 1.91 Å and 1 Zn at 1.96 Å, and lies on a site of O, which in the perfect crystal has 4 neighbours at a mean 2.04 Å. The largest moments, in μB, are 0.78 on N.", "nearest_atoms_Å": ["Li 0.04 0.00 -1.28", "N -0.05 0.00 1.30", "O 0.08 0.00 -3.18", "Ga -0.98 1.66 1.34", "Ga -0.98 -1.66 1.33", "Zn 1.91 0.00 1.41", "O -0.98 1.63 -0.75", "O -0.98 -1.63 -0.75", "O 2.04 0.00 -0.90"]}, "Bader_charges_and_volumes_in_HSE06": "Li +0.90 e and 3.0 Å³; N -1.19 e and 14.4 Å³", "elastic_dipole_eV": {"HSE06": [0.0, 1.7, -2.8, 0.0, -0.4, 0.0], "DD-r²SCAN": [0.0, 1.8, -2.9, 0.0, -0.3, 0.0], "r²SCAN": [-0.7, 0.8, -3.4, 0.0, -0.1, 0.0]}, "relaxation_volume_Å3": {"HSE06": -1.0, "DD-r²SCAN": -0.8, "r²SCAN": -1.4}, "relaxation_volume_with_the_Fermi_level_at_the_conduction_band_Å3": {"HSE06": -4.7, "DD-r²SCAN": -4.5, "r²SCAN": -4.6}, "slopes_of_the_formation_energy": {"meV_per_%_of_biaxial_strain": {"(0 0 1)": {"HSE06": -53, "DD-r²SCAN": -54, "r²SCAN": -42}}, "meV_per_%_of_strain_under_uniaxial_stress": {"[1 0 0]": {"HSE06": -8, "DD-r²SCAN": -6, "r²SCAN": -4}}}}, {"charge": -2, "net_spin_μB": 0, "structure_in_HSE06": {"point_group_within_0.1_Å": "m", "in_words": "One Li has 4 O at 1.93 to 2.03 Å, and lies on a site of Zn, which in the perfect crystal has 5 neighbours at a mean 2.06 Å. One N has 2 Ga at 1.87 Å and 1 Zn at 1.94 Å, and lies 0.42 Å from a site of O, which in the perfect crystal has 4 neighbours at a mean 2.04 Å. The host's other largest moves are In by 0.50 Å.", "nearest_atoms_Å": ["Li 0.05 0.00 -1.42", "N -0.06 0.00 1.44", "Ga -0.94 1.61 1.13", "Ga -0.94 -1.62 1.13", "O 0.10 0.00 -3.34", "Zn 1.87 0.01 1.19", "O -0.97 1.62 -0.94", "O -0.97 -1.63 -0.94", "O 2.05 0.01 -1.07", "In -0.05 0.00 3.78"]}, "Bader_charges_and_volumes_in_HSE06": "Li +0.90 e and 3.0 Å³; N -1.65 e and 14.7 Å³", "elastic_dipole_eV": {"HSE06": [0.6, 4.5, -6.5, 0.0, 0.1, 0.0], "DD-r²SCAN": [0.4, 4.3, -7.4, 0.0, 0.2, 0.0], "r²SCAN": [-0.5, 2.9, -8.1, 0.0, 0.5, 0.0]}, "relaxation_volume_Å3": {"HSE06": -2.1, "DD-r²SCAN": -2.1, "r²SCAN": -2.9}, "relaxation_volume_with_the_Fermi_level_at_the_conduction_band_Å3": {"HSE06": -9.5, "DD-r²SCAN": -9.4, "r²SCAN": -9.3}, "slopes_of_the_formation_energy": {"meV_per_%_of_biaxial_strain": {"(0 0 1)": {"HSE06": -135, "DD-r²SCAN": -139, "r²SCAN": -125}}, "meV_per_%_of_strain_under_uniaxial_stress": {"[1 0 0]": {"HSE06": -21, "DD-r²SCAN": -19, "r²SCAN": -18}}}}], "levels": [{"transition": "(+3/-1)", "notes": ["These charges' lowest forms are different centres, on unlike sites, along unlike axes or with their parts exchanged. So this level and its shifts hold only if the defect can move from one to the other."], "above_the_valence_band_eV": {"HSE06": 1.31, "DD-r²SCAN": 1.71, "r²SCAN": 0.26}, "growth_of_its_distance_from_the_valence_band_meV_per_GPa": {"HSE06": -23, "DD-r²SCAN": -21, "r²SCAN": -25}, "growth_of_its_distance_from_the_conduction_band_meV_per_GPa": {"HSE06": 47, "DD-r²SCAN": 44, "r²SCAN": 45}}, {"transition": "(-1/-2)", "notes": ["In r²SCAN it lies outside the gap."], "above_the_valence_band_eV": {"HSE06": 2.9, "DD-r²SCAN": 3.62, "r²SCAN": 1.99}, "growth_of_its_distance_from_the_valence_band_meV_per_GPa": {"HSE06": -7, "DD-r²SCAN": -8, "r²SCAN": -9}, "growth_of_its_distance_from_the_conduction_band_meV_per_GPa": {"HSE06": 30, "DD-r²SCAN": 31, "r²SCAN": 29}}], "agreement_of_the_methods": "Each of the defect's volumes and slopes has 3 methods. Of the 16 that aren't close to zero, they agree on every sign, and their range is a median 13% of the largest size. They agree on the order of the charges' volumes.", "series_in_HSE06": {"hydrostatic_pressure": {"volume_change_%": [-1.5, 0.0, 1.5], "pressure_GPa": [2.68, 0.0, -2.45], "band_gap_eV": [3.092, 3.032, 2.974], "charge_+3": {"change_in_formation_energy_meV": [215, 0, -225], "the_same_at_the_conduction_band_meV": [393, 0, -400], "mean_distance_from_Li_to_its_2_nearest_O_Å": [1.739, 1.751, 1.765], "mean_distance_from_N_to_its_2_nearest_O_Å": [1.351, 1.35, 1.348]}, "charge_-1": {"change_in_formation_energy_meV": [-21, 0, 10], "mean_distance_from_Li_to_its_4_nearest_O_Å": [1.959, 1.98, 2.001], "mean_distance_from_N_to_its_2_nearest_Ga_Å": [1.896, 1.906, 1.915]}, "charge_-2": {"change_in_formation_energy_meV": [-41, 0, 20], "mean_distance_from_Li_to_its_4_nearest_O_Å": [1.956, 1.977, 1.999], "mean_distance_from_N_to_its_2_nearest_Ga_Å": [1.861, 1.869, 1.878]}, "(+3/-1)_between_different_centres_above_the_valence_band_eV": [1.25, 1.309, 1.367], "(-1/-2)_above_the_valence_band_eV": [2.876, 2.896, 2.906]}, "biaxial_strain_on_(0 0 1)": {"strain_%": [-2.0, -1.0, 0.0, 1.0, 2.0], "stress_GPa": [-5.47, -2.64, 0.0, 2.47, 4.77], "volume_change_per_unit_strain": 0.71, "band_gap_eV": [3.303, 3.166, 3.032, 2.904, 2.783], "rise_of_the_valence_top_beyond_its_mean_slope_meV": [0, 0, 0, -1, -5], "charge_+3": {"change_in_formation_energy_meV": [-46, 7, 0, -69, -172], "the_same_at_the_conduction_band_meV": [766, 407, 0, -455, -921], "mean_distance_from_Li_to_its_2_nearest_O_Å": [1.737, 1.741, 1.751, 1.769, 1.786], "mean_distance_from_N_to_its_2_nearest_O_Å": [1.361, 1.357, 1.35, 1.345, 1.344]}, "charge_-1": {"change_in_formation_energy_meV": [107, 55, 0, -52, -100], "mean_distance_from_Li_to_its_4_nearest_O_Å": [1.947, 1.963, 1.98, 1.996, 2.011], "mean_distance_from_N_to_its_2_nearest_Ga_Å": [1.883, 1.894, 1.906, 1.917, 1.93]}, "charge_-2": {"change_in_formation_energy_meV": [217, 125, 0, -145, -301], "mean_distance_from_Li_to_its_4_nearest_O_Å": [1.942, 1.96, 1.977, 1.994, 2.011], "mean_distance_from_N_to_its_2_nearest_Ga_Å": [1.849, 1.859, 1.869, 1.88, 1.891]}, "(+3/-1)_between_different_centres_above_the_valence_band_eV": [1.347, 1.321, 1.309, 1.313, 1.327], "(-1/-2)_above_the_valence_band_eV": [3.006, 2.966, 2.896, 2.803, 2.695]}, "uniaxial_stress_along_[1 0 0]": {"strain_%": [-1.0, 0.0, 1.0], "stress_GPa": [-1.73, 0.0, 1.7], "volume_change_per_unit_strain": 0.24, "band_gap_eV": [3.063, 3.032, 3.002], "charge_+3": {"change_in_formation_energy_meV": [50, 0, -58], "the_same_at_the_conduction_band_meV": [142, 0, -149], "mean_distance_from_Li_to_its_2_nearest_O_Å": [1.746, 1.751, 1.757], "mean_distance_from_N_to_its_2_nearest_O_Å": [1.352, 1.35, 1.349]}, "charge_-1": {"change_in_formation_energy_meV": [8, 0, -8], "mean_distance_from_Li_to_its_4_nearest_O_Å": [1.973, 1.98, 1.987], "mean_distance_from_N_to_its_2_nearest_Ga_Å": [1.903, 1.906, 1.909]}, "charge_-2": {"change_in_formation_energy_meV": [18, 0, -24], "mean_distance_from_Li_to_its_4_nearest_O_Å": [1.97, 1.977, 1.985], "mean_distance_from_N_to_its_2_nearest_Ga_Å": [1.867, 1.869, 1.871]}, "(+3/-1)_between_different_centres_above_the_valence_band_eV": [1.298, 1.309, 1.321], "(-1/-2)_above_the_valence_band_eV": [2.905, 2.896, 2.88]}}, "run_times": ["HSE06 relaxation and search for lower states of the perfect supercell, in the DFT code (168 atoms): 39 s on one H100.", "HSE06 relaxation and search for lower states, in the DFT code, 4 runs (168 atoms): 33 to 45 s each on one H200.", "HSE06 relaxations and searches for lower states under strain of the perfect supercell, in the DFT code, 3 runs (168 atoms): 62 to 110 s each on one H200.", "HSE06 relaxations and searches for lower states under strain, in the DFT code, 4 runs (168 atoms): 220 to 249 s each on one H200.", "DD-r²SCAN relaxation and search for lower states of the perfect supercell, in the DFT code (168 atoms): 48 s on one H200.", "DD-r²SCAN relaxation and search for lower states, in the DFT code, 3 runs (168 atoms): 45 to 58 s each on one H200.", "r²SCAN relaxation and search for lower states of the perfect supercell, in the DFT code (168 atoms): 88 s on 16 vCPUs (AMD EPYC).", "r²SCAN relaxation and search for lower states, in the DFT code, 3 runs (168 atoms): 156 to 302 s each on 16 vCPUs (AMD EPYC)."]}